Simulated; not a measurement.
{"formula": "YPt3B", "space_group": "P4mm", "property": "plasma frequency and Fermi velocity", "method": {"name": "r²SCAN", "program": "The DFT code and BoltzTraP2 26.3.1", "known_error": "In our tests on 28 metals, its plasma frequencies missed the measured ones by 13% in the median and were mostly too high, most of all in the magnets Fe and FeSn, at 1.7 and 2.6 times the measured."}, "notes": ["BoltzTraP2 interpolated the bands from 245 irreducible k-points. The sums over the Fermi surface are at 300 K, without spin–orbit coupling. The plasma frequency is Drude's, unscreened. All electrons are taken to have one mean free path λ, which isn't calculated. Correlations that make electrons heavier are left out."], "values": {"plasma_frequency_eV": 4.19, "rms_fermi_velocity_1e5_m_per_s": 7.84, "resistivity_times_mean_free_path_1e-16_ohm_m2": 23.5, "lowest_plasma_frequency_eV": 4.03, "highest_plasma_frequency_eV": 4.5, "resistivity_times_mean_free_path_along_best_axis_1e-16_ohm_m2": 19.8, "resistivity_times_mean_free_path_along_worst_axis_1e-16_ohm_m2": 26.0}, "structure": {"cell": {"a": 3.957, "c": 5.049}, "sites": [["Y", "1a", 0, 0, 0], ["Pt", "1b", 0.5, 0.5, 0.1251], ["Pt", "2c", 0.5, 0, 0.5245], ["B", "1b", 0.5, 0.5, 0.7179]], "relaxed_in": "r²SCAN", "starting_structure": "a guess, made by putting other elements into another crystal's structure, and relaxing or resizing it with learned potentials"}, "ground_state": {"method": "r²SCAN", "program": "dft", "energy_above_hull_meV_per_atom": 0, "magnetic_order": "none"}, "notes_on_the_results": {"notes": ["The plasma frequency is 4.03 eV in the ab plane and 4.50 along c, with a root mean square of 4.19. On their own k-mesh, these sums have 0.17 states per eV and atom at the Fermi level.", "The resistivity times λ is 26.0 × 10⁻¹⁶ Ω m² in the ab plane and 19.8 along c, with a harmonic mean of 23.5."]}, "run_times": {"this_property": ["r²SCAN single point with band energies, 3 runs (5 atoms, 588 k-points): from 11 s (bands at 100 k-points) to 19 s (bands at 320 k-points) on 4 vCPUs (AMD EPYC), summing to 47 s.", "BoltzTraP2, band interpolation and Boltzmann transport, 2 runs (5 atoms, 4 bands): 7 s (100 irreducible k-points) and 9 s (245 irreducible k-points) on 4 vCPUs (AMD EPYC).", "Together these used 4.2 vCPU-minutes."]}}